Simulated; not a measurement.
{"formula": "SrBi15Ti12O48", "space_group": "P1", "property": "magnetic ground state among collinear orders", "method": {"name": "r²SCAN", "program": "dft", "known_error": "On insulators without a U in our tests, it told rightly whether a magnet has a net moment or is an antiferromagnet in 124 of 135, missed measured ordered moments by 0.4 μB on average, and gave an order to 9 of 22 that really have none. Its competing phases and elements may have used any of our builds. Put on one zero, their energies agreed within 0.13 meV per atom in nine of ten, but about one magnetic run in fifty ended in another state."}, "notes": ["The moments are spins alone, and a site's is that within a sphere whose radius is about 0.4 of its atom's shortest bond.", "A label such as Bi10 counts that element's sites, in the structure's order.", "The values with spin–orbit coupling rest on a further run, with no atom moved and the spins started along c. All the others leave it out."], "caution": "Some of these results are doubtful; see the notes after them.", "structure": {"cell": {"a": 5.433, "b": 10.78, "c": 16.917, "alpha": 89.96, "beta": 80.83, "gamma": 89.75}, "sites": [["Sr", "1a", -0.0023, 0.0018, 0.0015], ["Bi", "1a", 0.1006, 0.0041, 0.7412], ["Bi", "1a", 0.0951, 0.5003, 0.7449], ["Bi", "1a", 0.2153, 0.0098, 0.4545], ["Bi", "1a", 0.2133, 0.5098, 0.455], ["Bi", "1a", 0.2972, 0.2575, 0.3016], ["Bi", "1a", 0.3001, 0.7587, 0.3012], ["Bi", "1a", 0.4504, 0.2417, 0.0123], ["Bi", "1a", 0.4556, 0.7451, 0.0125], ["Bi", "1a", 0.5898, 0.2494, 0.7446], ["Bi", "1a", 0.6016, 0.7465, 0.7393], ["Bi", "1a", 0.7123, 0.2376, 0.4549], ["Bi", "1a", 0.7154, 0.7369, 0.4552], ["Bi", "1a", 0.7981, 0.4892, 0.3018], ["Bi", "1a", 0.7988, 0.9893, 0.3011], ["Bi", "1a", 0.9542, 0.5021, 0.0117], ["Ti", "1a", 0.0748, 0.7557, 0.8702], ["Ti", "1a", 0.0717, 0.2529, 0.8701], ["Ti", "1a", 0.2002, 0.2519, 0.618], ["Ti", "1a", 0.2097, 0.7544, 0.6179], ["Ti", "1a", 0.4353, 0.496, 0.134], ["Ti", "1a", 0.4453, 0.9969, 0.1316], ["Ti", "1a", 0.57, 0.9976, 0.8743], ["Ti", "1a", 0.5747, 0.4967, 0.8681], ["Ti", "1a", 0.7064, 0.9992, 0.6173], ["Ti", "1a", 0.7035, 0.4939, 0.6185], ["Ti", "1a", 0.9293, 0.2473, 0.1341], ["Ti", "1a", 0.9337, 0.7551, 0.1321], ["O", "1a", 0.0187, 0.4025, 0.6205], ["O", "1a", 0.0261, 0.9024, 0.6222], ["O", "1a", 0.0312, 0.1282, 0.3756], ["O", "1a", 0.0319, 0.6284, 0.3756], ["O", "1a", 0.031, 0.8787, 0.3756], ["O", "1a", 0.0291, 0.3784, 0.3764], ["O", "1a", 0.0516, 0.7158, 0.9813], ["O", "1a", 0.064, 0.2298, 0.9813], ["O", "1a", 0.1773, 0.2856, 0.7501], ["O", "1a", 0.195, 0.7918, 0.7513], ["O", "1a", 0.2046, 0.8768, 0.096], ["O", "1a", 0.2052, 0.3802, 0.0997], ["O", "1a", 0.2229, 0.1358, 0.1131], ["O", "1a", 0.235, 0.6359, 0.1128], ["O", "1a", 0.2653, 0.2176, 0.5134], ["O", "1a", 0.2659, 0.7172, 0.5139], ["O", "1a", 0.3305, 0.1081, 0.8453], ["O", "1a", 0.3364, 0.6105, 0.8447], ["O", "1a", 0.3765, 0.855, 0.8863], ["O", "1a", 0.389, 0.9757, 0.2352], ["O", "1a", 0.3995, 0.3518, 0.8769], ["O", "1a", 0.3887, 0.4786, 0.2375], ["O", "1a", 0.4277, 0.1073, 0.6521], ["O", "1a", 0.433, 0.6123, 0.6544], ["O", "1a", 0.5149, 0.3501, 0.6215], ["O", "1a", 0.5278, 0.8475, 0.6212], ["O", "1a", 0.5166, 0.033, 0.9834], ["O", "1a", 0.5303, 0.1199, 0.3756], ["O", "1a", 0.5291, 0.3695, 0.3759], ["O", "1a", 0.5318, 0.6199, 0.3761], ["O", "1a", 0.5301, 0.8697, 0.3755], ["O", "1a", 0.5642, 0.5309, 0.9799], ["O", "1a", 0.6765, 0.9546, 0.7511], ["O", "1a", 0.6823, 0.4617, 0.7491], ["O", "1a", 0.6965, 0.866, 0.0984], ["O", "1a", 0.7064, 0.3714, 0.0976], ["O", "1a", 0.7139, 0.1179, 0.1175], ["O", "1a", 0.7356, 0.6114, 0.1131], ["O", "1a", 0.7669, 0.5329, 0.5141], ["O", "1a", 0.7657, 0.0305, 0.5125], ["O", "1a", 0.8276, 0.1424, 0.8515], ["O", "1a", 0.8324, 0.6477, 0.8387], ["O", "1a", 0.8809, 0.8961, 0.8813], ["O", "1a", 0.9018, 0.4053, 0.8769], ["O", "1a", 0.8894, 0.7734, 0.2358], ["O", "1a", 0.8883, 0.27, 0.2376], ["O", "1a", 0.9261, 0.1401, 0.6521], ["O", "1a", 0.9256, 0.6472, 0.6555]], "relaxed_in": "r²SCAN", "starting_structure": "a guess, made by putting other elements into another crystal's structure, and relaxing or resizing it with learned potentials"}, "values": {"magnetic_order": "ferromagnetic", "kind_of_order_is_decided_in_this_method": false, "net_moment_μB_per_formula_unit": 1.0, "magnetisation_T": 0.012, "site_moments_μB": {"Bi10": 0.08, "O10": 0.11, "O18": 0.05, "O24": 0.07, "O33": 0.18, "O42": 0.13, "O48": 0.13}, "with_spin_orbit": {"sizes_of_spin_moments_μB": {"O": {"from": 0.0, "to": 0.18}}, "net_spin_moment_μB_per_formula_unit": 1.0}, "without_it_on_the_same_k_points": {"sizes_of_spin_moments_μB": {"O": {"from": 0.0, "to": 0.18}}, "net_spin_moment_μB_per_formula_unit": 1.0}, "list_of_orders": [{"order": "spins opposed in none of the O33–O33 pairs at 5.43 Å, all at 10.78 Å and all at 16.92 Å", "energy_meV_per_magnetic_atom": -0.5}, {"order": "spins opposed in none of the O33–O33 pairs at 5.43 Å, all at 10.78 Å and none at 16.92 Å", "energy_meV_per_magnetic_atom": -0.2}, {"order": "parallel spins", "energy_meV_per_magnetic_atom": 0}, {"order": "spins opposed in none of the O33–O33 pairs at 5.43 Å, none at 10.78 Å and all at 16.92 Å", "energy_meV_per_magnetic_atom": 0.0}, {"order": "spins opposed in all of the O33–O33 pairs at 5.43 Å, none at 10.78 Å and all at 16.92 Å", "energy_meV_per_magnetic_atom": 0.7}]}, "ground_state": {"method": "r²SCAN", "program": "dft", "energy_above_hull_meV_per_atom": 8}, "notes_on_the_results": {"notes": ["By their coarse meshes of k-points, the list's energies can be several meV off.", "The magnetic order is undecided, since the lowest states are too close to rank with confidence. One of them has opposed spins and no net moment, and the values are for another.", "No state is clearly lower than this one, of those found from nine collinear starts. The list's distances and energies, per magnetic atom, are from rougher runs with fewer k-points, on the structure relaxed from parallel spins. With the full k-points, and relaxed only where that promised a gain, the best other state lies 0.2 meV per magnetic atom lower. That is so slight that parallel spins are shown by convention. The gap depends on the order: in r²SCAN and on the same k-points, another state, with opposed spins and no net moment, has a gap that is 0.08 eV wider. The list leaves out further states, from +0.7 up. The atoms that count as magnetic here are 1/12 of the O.", "The ground state's band edges weren't searched for again with spin–orbit coupling, so its gap with that may be too wide.", "In r²SCAN, a gap as narrow as this crystal's is often half the real one, or less."]}}